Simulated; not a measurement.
{"material": "Fm-3m MgO(100) on Pnma SrY₂O₄(100)", "family": "junctions of semiconductors and insulators", "design": {"substrate": "SrY2O4", "film": "MgO", "fit": 1}, "method": "One abrupt interface between two stoichiometric slabs in vacuum, at 0 K, with the film strained to the substrate. Indices are on the axes of each space group's standard setting. Each crystal was relaxed beforehand in r²SCAN+rVV10 in VASP. The learned potential PET-MAD ranked its faces and endings, and with D3 chose the arrangement, and but for magnetic metals and some other magnets set the film's thinning and inner displacements and each slab's far face, which DFT holds as they are. r²SCAN+rVV10 in our DFT code (PAW, 480 eV, dipole correction) relaxed up to 6 Å on each side of the interface, and the same atoms of each slab alone, for up to three pairs of endings. The values are those of the pair with the highest work of separation less the cost of its two cuts, which is the potential's less what the bare slabs gain in DFT. Band edges are those of the unstrained bulk crystals in HSE06, plus any spin–orbit shift from r²SCAN in VASP, lined up by the atoms' potentials in each slab's middle, and followed to the interface along any field there.", "check_against_measurements": {"summary": "The valence offsets were compared with published measurements on 103 pairs, whatever face was measured, and the conduction offsets on 40, many of them derived from measured gaps. They were 0.91 and 0.93 eV off (root mean square). Half of the valence offsets were within 0.38 eV, but 19 missed by over 1 eV, and the worst by 3.9 eV. Sorted afterwards, those with a face that is said to be made neutral by a partly filled plane, or with a warning of a field, did no better than predicting no change, and those with a gap of over 6 eV were about 1.2 eV off. The work and the dipole are unchecked. About a fifth of the library was added after this comparison: most of its magnets, ordered alloys and semimetals, every crystal of over 24 atoms, and those with Pr, Nd or a noble gas.", "properties": {"valence offset": {"bar": "missed, with a mean error in a change of 0.92 eV, against a bar of 0.35 and 1.76 for predicting no change", "least_change_taken_as_resolved": "0.95 eV"}, "conduction offset": {"bar": "missed, with a mean error in a change of 0.70 eV, against a bar of 0.35 and 1.42 for predicting no change", "least_change_taken_as_resolved": "0.95 eV"}}}, "known_limit": "Our DFT code often warns that a k-mesh, which is shifted off Γ, lacks the crystal's symmetry. For 107 bulk crystals with that warning, the HSE06 gaps were within 0.1 eV of VASP's. Its effect on the slabs is untested.", "warnings": ["Only those faces of SrY₂O₄ that have small cells were tried, so it may have one of lower energy.", "Nothing tests how far the two crystals would react in time, or whether this interface could be grown. Other faces, endings or oxygen contents can give very different values."], "caution": "Some of these results are doubtful; see the notes after them.", "substrate": {"formula": "SrY2O4", "space_group": "Pnma", "lattice_lengths_A": [10.03, 3.404, 11.889], "face": "(100)", "cells_in_the_ending": 1, "outer_planes_before_relaxing": "Sr, O at 0.4 Å, O at 1.2 Å, Y₂O at 1.7 Å (the cut goes through a plane of Sr₂, and leaves it partly filled, with Sr)", "on_the_relaxed_bare_face": "each element's outermost atom lies at a depth of 0.0 Å for Sr, 0.2 Å for O and 1.4 Å for Y", "hse06_gap_eV": 5.3, "r2scan_rvv10_gap_without_spin_orbit_coupling_eV": 4.25, "spin_orbit_coupling_included": true, "bare_ionisation_energy_eV": 5.04, "bare_electron_affinity_eV": -0.26}, "film": {"formula": "MgO", "space_group": "Fm-3m", "lattice_lengths_A": [4.185, 4.185, 4.185], "face": "(100)", "cells_in_the_ending": 1, "outer_planes_before_relaxing": "MgO, MgO at 2.1 Å", "on_the_relaxed_bare_face": "each element's outermost atom lies at a depth of 0.0 Å for O and 0.0 Å for Mg", "note": "The lattice lengths are the unstrained crystal's, and the bare levels the strained film's.", "hse06_gap_eV": 6.69, "r2scan_rvv10_gap_without_spin_orbit_coupling_eV": 5.78, "spin_orbit_coupling_included": false, "bare_ionisation_energy_eV": 6.35, "bare_electron_affinity_eV": -0.35}, "fit": "9 cells of MgO(100) on 2 of SrY₂O₄(100), with [01-3] along [010], in 80.9 Å² and 274 atoms; the film is strained by +4.6% and −1.8% in the plane and −0.5% along its normal", "values": {"valence_offset_eV": -0.57, "conduction_offset_eV": 0.82, "work_of_separation_J_per_m2": 0.54, "shortest_distance_across_A": 2.12, "interface_dipole_eV": 0.73, "alignment": "straddling (type I), with the lower conduction edge in SrY₂O₄ and the higher valence edge in SrY₂O₄"}, "standard_errors": {}, "definitions": {"valence_offset_eV": "The film's valence edge less the substrate's.", "conduction_offset_eV": "The film's conduction edge less the substrate's.", "work_of_separation_J_per_m2": "The energy to part the interface into two relaxed slabs, with the film still strained.", "shortest_distance_across_A": "The shortest distance between an atom of the substrate and one of the film.", "interface_dipole_eV": "How far joining raises the film's levels against the substrate's, from where a common vacuum level puts them."}, "search": ["the learned potential PET-MAD, with D3's dispersion, relaxed 32 placings, and has a work of separation of 0.62 J/m² for this one", "SrY₂O₄ ends, before relaxing and in one cell of its face, in Sr, O at 0.4 Å, O at 1.2 Å, Y₂O at 1.7 Å (the cut goes through a plane of Sr₂, and leaves it partly filled, with Sr)", "MgO ends, before relaxing and in one cell of its face, in MgO, MgO at 2.1 Å"], "other_endings": [], "bonding": "shortest distance across 2.12 Å (Mg–O, the film's atom first); contacts within 1.17 times their covalent radii and 0.7 Å of both atoms' shortest: Mg–O 2.5 per nm² at 2.12–2.19 Å, O–Sr 2.5 per nm² at 2.56–2.69 Å, Mg–Sr 2.5 per nm² at 2.76–2.90 Å", "structure": {"cell_A": [[-6.808, 0.0, 0.0], [-3.404, -11.888, 0.0], [0.0, 0.0, 51.84]], "symbols": "Sr O O Y Y O O O O Y Y O O Sr Sr O O Y Y O O O O Y Y O O Sr Sr O O Y Y O O O O Y Y O O Sr Sr O O Y Y O O O O Y Y O O Sr Sr O O Y Y O O O O Y Y O O Sr Sr O O Y Y O O O O Y Y O O Sr Sr O O Y Y O O O O Y Y O O Sr Sr O O Y Y O O O O Y Y O O Sr Mg O Mg O Mg O Mg O Mg O Mg O Mg O Mg O Mg O Mg O Mg O Mg O Mg O Mg O Mg O Mg O Mg O Mg O Mg O Mg O Mg O Mg O Mg O Mg O Mg O Mg O Mg O Mg O Mg O Mg O Mg O Mg O Mg O Mg O Mg O Mg O Mg O Mg O Mg O Mg O Mg O Mg O Mg O Mg O Mg O Mg O Mg O Mg O Mg O Mg O Mg O Mg O Mg O Mg O Mg O Mg O Mg O Mg O Mg O Mg O Mg O Mg O Mg O Mg O Mg O Mg O Mg O Mg O Mg O Mg O Mg O Mg O Mg O Mg O Mg O Mg O Mg O Mg O Mg O Mg O Mg O", "substrate_atoms": 112, "positions_from_the_learned_potential_A": [[-4.25, -9.97, 6.64], [-5.96, -8.26, 6.88], [-5.96, -11.66, 7.54], [-4.26, -7.23, 8.1], [-4.25, -1.28, 8.26], [-4.25, -5.08, 8.26], [-5.96, -2.43, 8.88], [-4.25, -9.36, 9.08], [-5.96, -6.92, 9.67], [-5.96, -10.53, 9.73], [-5.96, -4.61, 9.54], [-4.26, -0.23, 10.15], [-4.25, -3.83, 11.06], [-5.96, -1.87, 11.43], [-4.25, -7.66, 11.42], [-5.96, -9.82, 11.82], [-5.96, -6.18, 12.67], [-4.25, -10.56, 13.16], [-4.25, -4.63, 13.16], [-4.25, -0.92, 13.19], [-5.96, -3.37, 13.79], [-4.25, -8.52, 14.09], [-5.96, -10.97, 14.69], [-5.96, -7.26, 14.71], [-5.96, -1.33, 14.72], [-4.25, -5.71, 15.21], [-4.25, -2.09, 16.06], [-5.96, -4.16, 16.42], [-4.25, -10.11, 16.47], [-5.96, -8.03, 16.83], [-5.96, -11.66, 17.68], [-4.25, -7.27, 18.17], [-4.25, -1.31, 18.18], [-4.25, -5.02, 18.2], [-5.96, -2.57, 18.8], [-4.25, -9.32, 19.1], [-5.96, -6.87, 19.7], [-5.96, -10.57, 19.72], [-5.96, -4.62, 19.73], [-4.25, -0.23, 20.22], [-4.25, -3.85, 21.07], [-5.96, -1.71, 21.46], [-4.26, -7.82, 21.44], [-5.95, -9.79, 21.86], [-5.95, -6.17, 22.72], [-4.24, -10.54, 23.38], [-4.26, -4.59, 23.12], [-4.23, -0.96, 23.25], [-5.98, -3.39, 23.79], [-4.27, -8.39, 24.04], [-5.95, -11.02, 24.7], [-5.96, -7.22, 24.64], [-5.91, -1.23, 24.79], [-4.25, -5.74, 25.27], [-4.29, -2.3, 26.16], [-6.05, -4.04, 26.12], [-7.66, -9.97, 6.64], [-2.55, -8.26, 6.88], [-9.36, -11.66, 7.54], [-7.66, -7.23, 8.1], [-0.85, -1.28, 8.26], [-7.66, -5.08, 8.26], [-2.55, -2.43, 8.88], [-7.66, -9.36, 9.08], [-2.55, -6.92, 9.67], [-9.36, -10.53, 9.73], [-2.55, -4.61, 9.54], [-0.85, -0.23, 10.15], [-7.66, -3.83, 11.06], [-2.55, -1.87, 11.43], [-7.66, -7.66, 11.42], [-9.36, -9.82, 11.82], [-2.55, -6.18, 12.67], [-7.66, -10.56, 13.16], [-7.66, -4.63, 13.16], [-0.85, -0.92, 13.19], [-2.55, -3.37, 13.79], [-7.66, -8.52, 14.09], [-9.36, -10.97, 14.69], [-2.55, -7.26, 14.71], [-2.55, -1.33, 14.72], [-7.66, -5.71, 15.21], [-0.85, -2.09, 16.06], [-2.55, -4.16, 16.42], [-7.66, -10.11, 16.47], [-2.55, -8.03, 16.83], [-9.36, -11.66, 17.68], [-7.66, -7.27, 18.17], [-0.85, -1.31, 18.18], [-7.66, -5.02, 18.2], [-2.55, -2.57, 18.8], [-7.66, -9.32, 19.1], [-2.55, -6.87, 19.7], [-9.36, -10.57, 19.72], [-2.55, -4.62, 19.73], [-0.85, -0.23, 20.22], [-7.66, -3.86, 21.06], [-2.55, -1.7, 21.45], [-7.66, -7.82, 21.44], [-9.36, -9.78, 21.86], [-2.57, -6.18, 22.71], [-7.63, -10.54, 23.37], [-7.67, -4.61, 23.11], [-0.84, -0.96, 23.26], [-2.55, -3.41, 23.84], [-7.64, -8.39, 24.03], [-9.34, -10.98, 24.7], [-2.55, -7.27, 24.59], [-2.51, -1.28, 24.8], [-7.68, -5.71, 25.23], [-0.78, -1.97, 26.15], [-2.65, -4.16, 26.14], [-7.66, -7.91, 45.18], [-2.93, -8.57, 45.2], [-2.93, -8.57, 43.11], [-7.66, -7.91, 43.09], [-5.01, -9.23, 41.02], [-2.93, -8.57, 41.01], [-2.93, -8.57, 38.94], [-3.5, -6.59, 38.94], [-7.66, -7.91, 36.86], [-2.93, -8.57, 36.86], [-2.93, -8.57, 34.77], [-9.17, -10.55, 34.77], [-7.67, -7.92, 32.7], [-2.93, -8.57, 32.69], [-2.95, -8.59, 30.59], [-7.67, -7.9, 30.61], [-7.69, -7.92, 28.53], [-2.94, -8.54, 28.44], [-9.17, -10.55, 45.18], [-4.44, -11.21, 45.2], [-4.44, -11.21, 43.11], [-9.17, -10.55, 43.09], [-6.53, -11.87, 41.02], [-4.44, -11.21, 41.01], [-4.44, -11.21, 38.94], [-5.01, -9.23, 38.94], [-9.17, -10.55, 36.86], [-4.44, -11.21, 36.86], [-4.44, -11.21, 34.77], [-0.47, -1.3, 34.77], [-9.18, -10.56, 32.67], [-4.44, -11.2, 32.69], [-4.43, -11.24, 30.55], [-9.18, -10.54, 30.59], [-9.2, -10.56, 28.43], [-4.46, -11.21, 28.46], [-5.01, -9.23, 45.18], [-7.09, -9.89, 45.2], [-7.09, -9.89, 43.11], [-5.01, -9.23, 43.09], [-9.17, -10.55, 41.02], [-7.09, -9.89, 41.01], [-7.09, -9.89, 38.94], [-7.66, -7.91, 38.94], [-5.01, -9.23, 36.86], [-7.09, -9.89, 36.86], [-7.09, -9.89, 34.77], [-6.52, -11.87, 34.77], [-5.01, -9.25, 32.68], [-7.09, -9.88, 32.69], [-7.11, -9.9, 30.59], [-5.0, -9.23, 30.59], [-5.04, -9.25, 28.48], [-7.09, -9.86, 28.5], [-0.47, -1.3, 45.18], [-2.55, -1.96, 45.2], [-2.55, -1.96, 43.11], [-0.47, -1.3, 43.09], [-4.63, -2.63, 41.02], [-2.55, -1.96, 41.01], [-2.55, -1.96, 38.94], [-6.52, -11.87, 38.94], [-0.47, -1.3, 36.86], [-2.55, -1.96, 36.86], [-2.55, -1.96, 34.77], [-1.98, -3.94, 34.77], [-0.46, -1.29, 32.69], [-2.55, -1.96, 32.71], [-2.53, -1.92, 30.62], [-0.46, -1.31, 30.64], [-0.54, -1.36, 28.12], [-2.51, -1.99, 28.58], [-6.52, -11.87, 45.18], [-5.2, -0.64, 45.2], [-5.2, -0.64, 43.11], [-6.53, -11.87, 43.09], [-0.47, -1.3, 41.02], [-5.2, -0.64, 41.01], [-5.2, -0.64, 38.94], [-9.17, -10.55, 38.94], [-6.52, -11.87, 36.86], [-5.2, -0.64, 36.86], [-5.2, -0.64, 34.77], [-4.63, -2.62, 34.77], [-6.53, -11.86, 32.68], [-5.19, -0.63, 32.69], [-5.23, -0.65, 30.54], [-6.51, -11.85, 30.61], [-6.51, -11.83, 28.51], [-5.17, -0.59, 28.48], [-1.98, -3.94, 45.18], [-4.07, -4.6, 45.2], [-4.06, -4.6, 43.11], [-1.99, -3.94, 43.09], [-6.15, -5.27, 41.02], [-4.07, -4.61, 41.01], [-4.06, -4.61, 38.94], [-4.63, -2.62, 38.94], [-1.98, -3.94, 36.86], [-4.06, -4.61, 36.86], [-4.06, -4.61, 34.77], [-3.5, -6.59, 34.77], [-1.97, -3.93, 32.71], [-4.07, -4.61, 32.7], [-4.07, -4.57, 30.62], [-2.0, -3.96, 30.71], [-1.9, -3.9, 28.8], [-4.04, -4.59, 28.42], [-4.63, -2.62, 45.18], [-6.71, -3.28, 45.2], [-6.71, -3.28, 43.11], [-4.63, -2.62, 43.09], [-1.99, -3.95, 41.02], [-6.71, -3.28, 41.01], [-6.71, -3.28, 38.94], [-0.47, -1.3, 38.94], [-4.63, -2.62, 36.86], [-6.71, -3.28, 36.86], [-6.71, -3.28, 34.77], [-6.14, -5.27, 34.77], [-4.62, -2.61, 32.69], [-6.7, -3.28, 32.71], [-6.63, -3.22, 30.61], [-4.62, -2.62, 30.6], [-4.47, -2.46, 28.28], [-6.73, -3.41, 28.51], [-3.5, -6.59, 45.18], [-5.58, -7.25, 45.2], [-5.57, -7.25, 43.11], [-3.5, -6.59, 43.09], [-7.66, -7.91, 41.02], [-5.58, -7.25, 41.01], [-5.58, -7.25, 38.94], [-6.14, -5.27, 38.94], [-3.5, -6.59, 36.86], [-5.58, -7.25, 36.86], [-5.58, -7.25, 34.77], [-5.01, -9.23, 34.77], [-3.51, -6.59, 32.7], [-5.58, -7.26, 32.7], [-5.58, -7.28, 30.64], [-3.52, -6.58, 30.6], [-3.53, -6.59, 28.54], [-5.6, -7.24, 28.47], [-6.14, -5.27, 45.18], [-8.23, -5.93, 45.2], [-8.22, -5.93, 43.11], [-6.15, -5.27, 43.09], [-3.5, -6.59, 41.02], [-8.23, -5.93, 41.01], [-8.22, -5.93, 38.94], [-1.98, -3.94, 38.94], [-6.14, -5.27, 36.86], [-8.22, -5.93, 36.86], [-8.22, -5.93, 34.77], [-7.66, -7.91, 34.77], [-6.14, -5.26, 32.7], [-8.23, -5.94, 32.71], [-8.26, -5.95, 30.67], [-6.14, -5.28, 30.67], [-6.18, -5.34, 28.72], [-8.25, -5.9, 28.54]], "relaxed_positions_A": [[-4.25, -9.97, 6.64], [-5.96, -8.26, 6.88], [-5.96, -11.66, 7.54], [-4.26, -7.23, 8.1], [-4.25, -1.28, 8.26], [-4.25, -5.08, 8.26], [-5.96, -2.43, 8.88], [-4.25, -9.36, 9.08], [-5.96, -6.92, 9.67], [-5.96, -10.53, 9.73], [-5.96, -4.61, 9.54], [-4.26, -0.23, 10.15], [-4.25, -3.83, 11.06], [-5.96, -1.87, 11.43], [-4.25, -7.66, 11.42], [-5.96, -9.82, 11.82], [-5.96, -6.18, 12.67], [-4.25, -10.56, 13.16], [-4.25, -4.63, 13.16], [-4.25, -0.92, 13.19], [-5.96, -3.37, 13.79], [-4.25, -8.52, 14.09], [-5.96, -10.97, 14.69], [-5.96, -7.26, 14.71], [-5.96, -1.33, 14.72], [-4.25, -5.71, 15.21], [-4.25, -2.09, 16.06], [-5.96, -4.16, 16.42], [-4.25, -10.11, 16.47], [-5.96, -8.03, 16.83], [-5.96, -11.66, 17.68], [-4.25, -7.27, 18.17], [-4.25, -1.31, 18.18], [-4.25, -5.02, 18.2], [-5.96, -2.57, 18.8], [-4.25, -9.32, 19.1], [-5.96, -6.87, 19.7], [-5.96, -10.57, 19.72], [-5.96, -4.62, 19.73], [-4.25, -0.23, 20.22], [-4.25, -3.85, 21.07], [-5.95, -1.72, 21.46], [-4.26, -7.82, 21.44], [-5.95, -9.79, 21.85], [-5.95, -6.18, 22.72], [-4.24, -10.54, 23.38], [-4.26, -4.6, 23.12], [-4.23, -0.96, 23.24], [-5.97, -3.39, 23.79], [-4.27, -8.39, 24.01], [-5.95, -11.03, 24.69], [-5.95, -7.23, 24.63], [-5.91, -1.24, 24.79], [-4.25, -5.73, 25.25], [-4.29, -2.3, 26.14], [-6.03, -4.05, 26.14], [-7.66, -9.97, 6.64], [-2.55, -8.26, 6.88], [-9.36, -11.66, 7.54], [-7.66, -7.23, 8.1], [-0.85, -1.28, 8.26], [-7.66, -5.08, 8.26], [-2.55, -2.43, 8.88], [-7.66, -9.36, 9.08], [-2.55, -6.92, 9.67], [-9.36, -10.53, 9.73], [-2.55, -4.61, 9.54], [-0.85, -0.23, 10.15], [-7.66, -3.83, 11.06], [-2.55, -1.87, 11.43], [-7.66, -7.66, 11.42], [-9.36, -9.82, 11.82], [-2.55, -6.18, 12.67], [-7.66, -10.56, 13.16], [-7.66, -4.63, 13.16], [-0.85, -0.92, 13.19], [-2.55, -3.37, 13.79], [-7.66, -8.52, 14.09], [-9.36, -10.97, 14.69], [-2.55, -7.26, 14.71], [-2.55, -1.33, 14.72], [-7.66, -5.71, 15.21], [-0.85, -2.09, 16.06], [-2.55, -4.16, 16.42], [-7.66, -10.11, 16.47], [-2.55, -8.03, 16.83], [-9.36, -11.66, 17.68], [-7.66, -7.27, 18.17], [-0.85, -1.31, 18.18], [-7.66, -5.02, 18.2], [-2.55, -2.57, 18.8], [-7.66, -9.32, 19.1], [-2.55, -6.87, 19.7], [-9.36, -10.57, 19.72], [-2.55, -4.62, 19.73], [-0.85, -0.23, 20.22], [-7.66, -3.86, 21.06], [-2.55, -1.71, 21.46], [-7.66, -7.83, 21.44], [-9.35, -9.79, 21.85], [-2.56, -6.19, 22.7], [-7.64, -10.54, 23.36], [-7.66, -4.62, 23.11], [-0.84, -0.95, 23.25], [-2.54, -3.42, 23.84], [-7.64, -8.38, 24.0], [-9.34, -10.98, 24.69], [-2.55, -7.26, 24.59], [-2.51, -1.28, 24.8], [-7.67, -5.72, 25.22], [-0.78, -1.98, 26.14], [-2.64, -4.16, 26.17], [-7.66, -7.9, 45.21], [-2.94, -8.56, 45.23], [-2.93, -8.56, 43.14], [-7.67, -7.9, 43.12], [-5.02, -9.22, 41.06], [-2.94, -8.56, 41.04], [-2.94, -8.56, 38.97], [-3.5, -6.58, 38.97], [-7.66, -7.9, 36.89], [-2.94, -8.56, 36.89], [-2.94, -8.56, 34.8], [-9.18, -10.54, 34.8], [-7.67, -7.91, 32.73], [-2.94, -8.56, 32.71], [-2.96, -8.58, 30.61], [-7.67, -7.89, 30.63], [-7.7, -7.91, 28.57], [-2.94, -8.53, 28.46], [-9.18, -10.54, 45.21], [-4.45, -11.2, 45.23], [-4.45, -11.2, 43.14], [-9.18, -10.54, 43.12], [-6.53, -11.87, 41.06], [-4.45, -11.2, 41.04], [-4.45, -11.2, 38.97], [-5.02, -9.22, 38.97], [-9.18, -10.54, 36.89], [-4.45, -11.2, 36.89], [-4.45, -11.2, 34.8], [-0.48, -1.3, 34.8], [-9.18, -10.55, 32.7], [-4.45, -11.2, 32.71], [-4.44, -11.24, 30.57], [-9.18, -10.53, 30.6], [-9.2, -10.55, 28.47], [-4.47, -11.2, 28.48], [-5.02, -9.22, 45.21], [-7.1, -9.88, 45.23], [-7.09, -9.88, 43.14], [-5.02, -9.22, 43.12], [-9.18, -10.54, 41.06], [-7.1, -9.88, 41.04], [-7.1, -9.88, 38.97], [-7.66, -7.9, 38.97], [-5.02, -9.22, 36.89], [-7.1, -9.88, 36.89], [-7.1, -9.88, 34.8], [-6.53, -11.86, 34.8], [-5.02, -9.24, 32.71], [-7.1, -9.88, 32.71], [-7.11, -9.9, 30.61], [-5.01, -9.22, 30.61], [-5.05, -9.25, 28.52], [-7.1, -9.85, 28.52], [-0.48, -1.3, 45.21], [-2.56, -1.96, 45.23], [-2.55, -1.96, 43.14], [-0.48, -1.3, 43.12], [-4.64, -2.62, 41.06], [-2.56, -1.96, 41.04], [-2.56, -1.96, 38.97], [-6.53, -11.86, 38.97], [-0.48, -1.3, 36.89], [-2.56, -1.96, 36.89], [-2.56, -1.96, 34.8], [-1.99, -3.94, 34.8], [-0.47, -1.29, 32.71], [-2.56, -1.95, 32.73], [-2.53, -1.91, 30.64], [-0.47, -1.31, 30.64], [-0.54, -1.35, 28.14], [-2.52, -1.99, 28.58], [-6.53, -11.86, 45.21], [-5.21, -0.64, 45.23], [-5.2, -0.64, 43.14], [-6.53, -11.86, 43.12], [-0.48, -1.3, 41.06], [-5.21, -0.64, 41.04], [-5.21, -0.64, 38.97], [-9.18, -10.54, 38.97], [-6.53, -11.86, 36.89], [-5.21, -0.64, 36.89], [-5.21, -0.64, 34.8], [-4.64, -2.62, 34.8], [-6.53, -11.86, 32.71], [-5.2, -0.63, 32.71], [-5.24, -0.65, 30.56], [-6.53, -11.85, 30.62], [-6.52, -11.83, 28.53], [-5.19, -0.58, 28.49], [-1.99, -3.94, 45.21], [-4.07, -4.6, 45.23], [-4.07, -4.6, 43.14], [-1.99, -3.94, 43.12], [-6.15, -5.26, 41.06], [-4.07, -4.6, 41.04], [-4.07, -4.6, 38.97], [-4.64, -2.62, 38.97], [-1.99, -3.94, 36.89], [-4.07, -4.6, 36.89], [-4.07, -4.6, 34.8], [-3.5, -6.58, 34.8], [-1.98, -3.93, 32.74], [-4.08, -4.6, 32.72], [-4.08, -4.57, 30.64], [-2.0, -3.96, 30.72], [-1.9, -3.9, 28.82], [-4.06, -4.59, 28.41], [-4.64, -2.62, 45.21], [-6.72, -3.28, 45.23], [-6.72, -3.28, 43.14], [-4.64, -2.62, 43.12], [-1.99, -3.94, 41.06], [-6.72, -3.28, 41.04], [-6.72, -3.28, 38.97], [-0.48, -1.3, 38.97], [-4.64, -2.62, 36.89], [-6.72, -3.28, 36.89], [-6.72, -3.28, 34.8], [-6.15, -5.26, 34.8], [-4.63, -2.6, 32.71], [-6.71, -3.28, 32.72], [-6.64, -3.22, 30.63], [-4.63, -2.62, 30.6], [-4.49, -2.46, 28.32], [-6.73, -3.41, 28.52], [-3.5, -6.58, 45.21], [-5.58, -7.24, 45.23], [-5.58, -7.24, 43.14], [-3.51, -6.58, 43.12], [-7.67, -7.9, 41.06], [-5.58, -7.24, 41.04], [-5.58, -7.24, 38.97], [-6.15, -5.26, 38.97], [-3.5, -6.58, 36.89], [-5.58, -7.24, 36.89], [-5.58, -7.24, 34.8], [-5.02, -9.22, 34.8], [-3.51, -6.58, 32.73], [-5.58, -7.25, 32.72], [-5.59, -7.27, 30.66], [-3.52, -6.57, 30.62], [-3.54, -6.59, 28.56], [-5.61, -7.24, 28.48], [-6.15, -5.26, 45.21], [-8.23, -5.92, 45.23], [-8.23, -5.92, 43.14], [-6.15, -5.26, 43.12], [-3.51, -6.58, 41.06], [-8.23, -5.92, 41.04], [-8.23, -5.92, 38.97], [-1.99, -3.94, 38.97], [-6.15, -5.26, 36.89], [-8.23, -5.92, 36.89], [-8.23, -5.92, 34.8], [-7.66, -7.9, 34.8], [-6.15, -5.25, 32.73], [-8.24, -5.93, 32.73], [-8.26, -5.94, 30.69], [-6.14, -5.27, 30.68], [-6.19, -5.34, 28.73], [-8.26, -5.89, 28.54]], "largest_force_eV_per_A": 0.016}, "notes_on_the_results": {"warnings": ["SrY₂O₄'s bare levels, and so the dipole, are those of its partly filled plane, and may be far from a real surface's. So may the line-up, where the crystals hardly bond."]}, "run_times": ["structure search with the learned potential PET-MAD and D3 (274 atoms): 441 s on 16 vCPUs (AMD EPYC).", "r²SCAN+rVV10 potentials and edges of a bulk crystal in our DFT code, 2 runs (2 to 28 atoms): 6 to 9 s each on 16 vCPUs (AMD EPYC, Intel Xeon).", "HSE06 band edges of a bulk crystal in our DFT code (28 atoms): 7 s on 60 vCPUs (AMD EPYC).", "HSE06 band edges of a bulk crystal in our DFT code (2 atoms): 4 s on 16 vCPUs (AMD EPYC).", "r²SCAN+rVV10 relaxation of a slab in our DFT code, 3 runs (112 to 274 atoms): 176 to 2,192 s each on 16 vCPUs (Intel Xeon).", "r²SCAN+rVV10 single point of a slab in our DFT code, 3 runs (112 to 274 atoms): 66 to 669 s each on 16 vCPUs (Intel Xeon)."]}